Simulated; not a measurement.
{"formula": "Zr5Si2Te", "space_group": "I4/mcm", "property": "plasma frequency and Fermi velocity", "method": {"name": "r²SCAN", "program": "The DFT code and BoltzTraP2 26.3.1", "known_error": "In our tests on 28 metals, its plasma frequencies missed the measured ones by 13% in the median and were mostly too high, most of all in the magnets Fe and FeSn, at 1.7 and 2.6 times the measured."}, "notes": ["BoltzTraP2 interpolated the bands from 1221 irreducible k-points. The sums over the Fermi surface are at 300 K, without spin–orbit coupling. The plasma frequency is Drude's, unscreened. All electrons are taken to have one mean free path λ, which isn't calculated. Correlations that make electrons heavier are left out."], "structure": {"cell": {"a": 7.035, "c": 12.981}, "sites": [["Zr", "4c", 0, 0, 0], ["Zr", "16l", 0.1649, 0.6649, 0.141], ["Si", "8h", 0.3712, 0.8712, 0], ["Te", "4a", 0, 0, 0.25]], "relaxed_in": "r²SCAN", "starting_structure": "a guess, made by putting other elements into another crystal's structure, and relaxing or resizing it with learned potentials"}, "values": {"plasma_frequency_eV": 2.61, "rms_fermi_velocity_1e5_m_per_s": 2.77, "resistivity_times_mean_free_path_1e-16_ohm_m2": 21.9, "lowest_plasma_frequency_eV": 2.6, "highest_plasma_frequency_eV": 2.62, "resistivity_times_mean_free_path_along_best_axis_1e-16_ohm_m2": 20.6, "resistivity_times_mean_free_path_along_worst_axis_1e-16_ohm_m2": 22.7}, "ground_state": {"method": "r²SCAN", "program": "dft", "energy_above_hull_meV_per_atom": 0, "magnetic_order": "none"}, "notes_on_the_results": {"notes": ["The plasma frequency is 2.60 eV in the ab plane and 2.62 along c, with a root mean square of 2.61. On their own k-mesh, these sums have 0.68 states per eV and atom at the Fermi level.", "The resistivity times λ is 22.7 × 10⁻¹⁶ Ω m² in the ab plane and 20.6 along c, with a harmonic mean of 21.9."]}, "run_times": {"this_property": ["r²SCAN single point with band energies, 9 runs (16 atoms, 147 k-points): from 9 s (bands at 30 k-points) to 73 s (bands at 1,221 k-points) on 16 vCPUs, summing to 5.0 min.", "BoltzTraP2, band interpolation and Boltzmann transport, 5 runs (16 atoms, 10 bands): from 3 s (84 irreducible k-points) to 12 s (1,221 irreducible k-points) on 4 vCPUs (AMD EPYC), summing to 26 s.", "Together these used 82 vCPU-minutes."]}}